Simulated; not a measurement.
{"formula": "Fr2Cr3Se6", "space_group": "C2/m", "property": "magnetic ground state among collinear orders", "method": {"name": "r²SCAN+rVV10", "program": "dft", "known_error": "On metals of V to Ni other than oxides and halides in our tests, it told rightly whether a magnet has a net moment or is an antiferromagnet in 82 of 96, made strong magnets' net moments 14% too large on average, and gave moments to 13 of 22 that have no magnetic order."}, "notes": ["The moments are spins alone, and a site's is that within a sphere whose radius is about 0.4 of its atom's shortest bond.", "A label such as Cr1 counts that element's sites, in the structure's order.", "The values with spin–orbit coupling rest on a further run, with no atom moved and the spins started along c. All the others leave it out.", "The polarisation is averaged over about 0.1 eV.", "Moments that are too large can reverse the polarisation's sign, as they do in iron.", "Nearly all the compounds of Fr from which the hull is built are copies of like elements' compounds, so a missing competing phase is likelier than usual.", "In our tests, without rVV10, r²SCAN made most magnetic metals' net moments too large, a few by over half. A weak moment can be several times too large, and even a large one may not be real.", "Without a U, r²SCAN+rVV10 can turn an insulating sulfide or selenide with moments into a metal, as r²SCAN did GaV₄S₈ in our tests, though most such metals had no gap in HSE06 either."], "caution": "Some of these results are doubtful; see the notes after them.", "values": {"magnetic_order": "ferromagnetic", "kind_of_order_is_decided_in_this_method": false, "net_moment_μB_per_formula_unit": 8.15, "magnetisation_T": 0.31, "site_moments_μB": {"Cr1": 2.9, "Cr2": 2.9, "Se1": -0.18, "Se2": -0.17}, "spin_polarisation_at_fermi_level_percent": 67, "with_spin_orbit": {"sizes_of_spin_moments_μB": {"Cr": 2.91, "Se": 0.17}, "net_spin_moment_μB_per_formula_unit": 8.17}, "without_it_on_the_same_k_points": {"sizes_of_spin_moments_μB": {"Cr": 2.91, "Se": 0.17}, "net_spin_moment_μB_per_formula_unit": 8.16}, "list_of_orders": [{"order": "parallel spins", "energy_meV_per_magnetic_atom": 0}, {"order": "spins opposed in none of the Cr2–Cr2 pairs at 3.69 Å, none of the Cr1–Cr2 pairs at 3.69 Å and all of the Cr2–Cr2 pairs at 8.76 Å", "energy_meV_per_magnetic_atom": 2.7}, {"order": "spins opposed in 1/4 of the Cr2–Cr2 pairs at 3.69 Å, half of the Cr1–Cr2 pairs at 3.69 Å and 1/4 of the Cr2–Cr2 pairs at 8.76 Å", "energy_meV_per_magnetic_atom": 37}, {"order": "spins opposed in all of the Cr2–Cr2 pairs at 3.69 Å, all of the Cr1–Cr2 pairs at 3.69 Å and all of the Cr2–Cr2 pairs at 8.76 Å", "energy_meV_per_magnetic_atom": 45}]}, "structure": {"cell": {"a": 6.415, "b": 11.117, "c": 8.763, "beta": 104.17}, "sites": [["Fr", "4g", 0, 0.1666, 0], ["Cr", "2c", 0, 0, 0.5], ["Cr", "4h", 0, 0.3321, 0.5], ["Se", "4i", 0.2831, 0, 0.3374], ["Se", "8j", 0.2229, 0.1647, 0.6628]], "relaxed_in": "r²SCAN+rVV10", "starting_structure": "a guess, made by putting other elements into another crystal's structure, with its cell estimated from like compounds, by learned potentials and a fit to DFT's volumes"}, "ground_state": {"method": "r²SCAN+rVV10", "program": "dft", "energy_above_hull_meV_per_atom": 26}, "notes_on_the_results": {"notes": ["By their coarse meshes of k-points, the list's energies can be several meV off.", "The magnetic order is undecided, since the lowest states are too close to rank with confidence. One of them has opposed spins and no net moment, and the values are for another.", "This is the lowest state found from 14 collinear starts. The list's distances and energies, per Cr, are from rougher runs with fewer k-points, on the structure relaxed from parallel spins. With the full k-points, and relaxed only where that promised a gain, the best other state lies 3.2 meV per Cr higher. The list leaves out further states, from +45 up.", "It isn't a half-metal: the minority spin has a gap of 1.80 eV, but the Fermi level lies 0.15 eV below it."]}}